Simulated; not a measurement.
{"formula": "Ir3Ge4", "space_group": "Pnma", "property": "orbital make-up of the electronic states", "method": {"name": "r²SCAN, with Löwdin's projections of the states", "program": "our DFT code", "known_error": "In our tests on 61 crystals, our DFT code and VASP agreed within 0.05 eV on a centre and 1 point on a share nine times in ten, but another choice of orbitals often changes a share by 10 to 60% of itself, and typically moves a centre by 0.1 eV, or by 0.3 for an early metal's d and 0.7 for a metal's p."}, "notes": ["Our DFT code projects the states on free atoms' orbitals, made orthogonal by Löwdin's method, and our own script averages over energy, so counts and shares are approximate.", "A shell's centre is the mean energy of the middle 80% of its filled states, over all its element's atoms, and its marks are the means around their 10% and 90% points. Its count includes its share of the bonds, so a formally empty shell has one too.", "Energies are from the Fermi level, and states are counted down to −12 eV, or −17 for Ge 4s and Ge 4p. A shell may have gaps between its marks, so its centre is a mean and needn't be a level. Weight in a distant band can pull a mark far out, and the centre too.", "Densities of states are of both spins, and are converged to about 5%, except beside narrow peaks and in dips. Those at the Fermi level are averaged over about 0.1 eV, so beside a steep edge they take in its tail.", "The rest of the states lies in shells that aren't named, such as most elements' outer s, or in no orbital, as between the atoms. Most metals' empty p shells aren't projected on, so their neighbours' counts and shares take in part of that weight.", "These states are calculated without spin–orbit coupling, which would split Ir 5d."], "values": {"filled_shells": {"Ir 5d": {"electrons_per_atom": 8.1, "centre_eV": -3.43, "lower_mark_eV": -6.3, "upper_mark_eV": -1.4}, "Ge 4s": {"electrons_per_atom": 1.4, "centre_eV": -9.66, "lower_mark_eV": -12.5, "upper_mark_eV": -4.0}, "Ge 4p": {"electrons_per_atom": 2.6, "centre_eV": -4.79, "lower_mark_eV": -9.4, "upper_mark_eV": -1.5}}, "states_at_the_fermi_level_per_eV_per_atom": 0.12, "mean_states_per_eV_per_atom_in_ranges_from_the_fermi_level": {"−1.5 to 0 eV": 0.39, "−0.3 to 0 eV": 0.15, "0 to 0.3 eV": 0.13, "0 to 1.5 eV": 0.28}, "shares_at_the_fermi_level_percent": {"Ir 5d": 47, "Ge 4p": 35, "Ge 4s": 11, "the rest": 7}, "states_at_the_fermi_level_per_eV_per_atom_of_its_element": {"Ir 5d": 0.14, "Ge 4s": 0.024, "Ge 4p": 0.076}}, "structure": {"cell": {"a": 19.535, "b": 3.83, "c": 5.97}, "sites": [["Ir", "4c", 0.0316, 0.25, 0.1904], ["Ir", "4c", 0.1762, 0.25, 0.9982], ["Ir", "4c", 0.3259, 0.25, 0.1103], ["Ge", "4c", 0.1441, 0.25, 0.3875], ["Ge", "4c", 0.2662, 0.25, 0.7086], ["Ge", "4c", 0.4096, 0.25, 0.4278], ["Ge", "4c", 0.4509, 0.25, 0.9684]], "relaxed_in": "r²SCAN", "starting_structure": "a guess, made by putting other elements into another crystal's structure, and relaxing or resizing it with learned potentials"}, "ground_state": {"method": "r²SCAN", "program": "our DFT code", "energy_above_hull_meV_per_atom": 54, "magnetic_order": "none"}, "notes_on_the_results": {"notes": ["Within 1.5 eV of the Fermi level the density of states, per eV and atom and averaged over about 0.1 eV, is highest (0.71) at the lower end of that range. Within 1.5 eV of the Fermi level it is lowest (0.12) at +0.10 eV."]}, "run_times": {"this_property": ["Our DFT code, r²SCAN single point with density of states (28 atoms, 162 k-points, 748-point k-mesh for the density of states): 3.2 min on 16 vCPUs (Intel Xeon)."]}}